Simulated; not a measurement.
{"material": "Pmc2₁ InGaN₂(110) [wurtzite (10-10)] on P2₁ Te₂O₅(001)", "family": "junctions of semiconductors and insulators", "design": {"substrate": "Te2O5", "film": "InGaN2", "fit": 1}, "method": "One abrupt interface between two stoichiometric slabs in vacuum, at 0 K, with the film strained to the substrate. Indices are on the axes of each space group's standard setting. Each crystal was relaxed beforehand in r²SCAN+rVV10 in VASP. The learned potential PET-MAD ranked its faces and endings, and with D3 chose the arrangement, and but for magnetic metals and some other magnets set the film's thinning and inner displacements and each slab's far face, which DFT holds as they are. r²SCAN+rVV10 in our DFT code (PAW, 480 eV, dipole correction) relaxed up to 6 Å on each side of the interface, and the same atoms of each slab alone, for up to three pairs of endings. The values are those of the pair with the highest work of separation less the cost of its two cuts, which is the potential's less what the bare slabs gain in DFT. Band edges are those of the unstrained bulk crystals in HSE06, plus any spin–orbit shift from r²SCAN in VASP, lined up by the atoms' potentials in each slab's middle, and followed to the interface along any field there.", "check_against_measurements": {"summary": "The valence offsets were compared with published measurements on 103 pairs, whatever face was measured, and the conduction offsets on 40, many of them derived from measured gaps. They were 0.91 and 0.93 eV off (root mean square). Half of the valence offsets were within 0.38 eV, but 19 missed by over 1 eV, and the worst by 3.9 eV. Sorted afterwards, those with a face that is said to be made neutral by a partly filled plane, or with a warning of a field, did no better than predicting no change, and those with a gap of over 6 eV were about 1.2 eV off. The work and the dipole are unchecked. About a fifth of the library was added after this comparison: most of its magnets, ordered alloys and semimetals, every crystal of over 24 atoms, and those with Pr, Nd or a noble gas.", "properties": {"valence offset": {"bar": "missed, with a mean error in a change of 0.92 eV, against a bar of 0.35 and 1.76 for predicting no change", "least_change_taken_as_resolved": "0.95 eV"}, "conduction offset": {"bar": "missed, with a mean error in a change of 0.70 eV, against a bar of 0.35 and 1.42 for predicting no change", "least_change_taken_as_resolved": "0.95 eV"}}}, "warnings": ["InGaN₂ is a small ordered cell, which stands for a crystal whose mixed atoms are usually disordered. Its gap and band edges may differ from a random one's by a few tenths of an eV.", "Nothing tests how far the two crystals would react in time, or whether this interface could be grown. Other faces, endings or oxygen contents can give very different values."], "caution": "Some of these results are doubtful; see the notes after them.", "substrate": {"formula": "Te2O5", "space_group": "P2_1", "lattice_lengths_A": [5.371, 4.681, 7.903], "face": "(001)", "cells_in_the_ending": 1, "outer_planes_before_relaxing": "O, Te at 0.8 Å, O₂ at 2.1 Å, O₂ at 3.0 Å (the cut goes through a plane of O₂, and leaves it partly filled, with O)", "on_the_relaxed_bare_face": "each element's outermost atom lies at a depth of 0.0 Å for O and 0.8 Å for Te", "hse06_gap_eV": 3.33, "r2scan_rvv10_gap_without_spin_orbit_coupling_eV": 2.56, "spin_orbit_coupling_included": true, "bare_ionisation_energy_eV": 8.29, "bare_electron_affinity_eV": 4.95}, "film": {"formula": "InGaN2", "space_group": "Pmc2_1", "lattice_lengths_A": [3.341, 5.848, 5.45], "face": "(110)", "cells_in_the_ending": 1, "outer_planes_before_relaxing": "InGaN₂, InGaN₂ at 1.0 Å, InGaN₂ at 3.0 Å", "on_the_relaxed_bare_face": "each element's outermost atom lies at a depth of 0.0 Å for N, 0.1 Å for In and 0.3 Å for Ga", "note": "The lattice lengths are the unstrained crystal's, and the bare levels the strained film's.", "hse06_gap_eV": 1.59, "r2scan_rvv10_gap_without_spin_orbit_coupling_eV": 0.82, "spin_orbit_coupling_included": true, "bare_ionisation_energy_eV": 5.87, "bare_electron_affinity_eV": 4.27}, "fit": "2 cells of InGaN₂(110) on 3 of Te₂O₅(001), with [001] along [100], in 75.4 Å² and 254 atoms; the film is strained by +4.2% and −1.5% in the plane and −1.4% along its normal", "values": {"valence_offset_eV": 1.34, "conduction_offset_eV": -0.4, "work_of_separation_J_per_m2": 1.18, "shortest_distance_across_A": 1.91, "interface_dipole_eV": -1.08, "alignment": "straddling (type I), with the lower conduction edge in InGaN₂ and the higher valence edge in InGaN₂"}, "standard_errors": {}, "definitions": {"valence_offset_eV": "The film's valence edge less the substrate's.", "conduction_offset_eV": "The film's conduction edge less the substrate's.", "work_of_separation_J_per_m2": "The energy to part the interface into two relaxed slabs, with the film still strained.", "shortest_distance_across_A": "The shortest distance between an atom of the substrate and one of the film.", "interface_dipole_eV": "How far joining raises the film's levels against the substrate's, from where a common vacuum level puts them."}, "search": ["the learned potential PET-MAD, with D3's dispersion, relaxed 32 placings, and has a work of separation of 1.18 J/m² for this one", "Te₂O₅ ends, before relaxing and in one cell of its face, in O, Te at 0.8 Å, O₂ at 2.1 Å, O₂ at 3.0 Å (the cut goes through a plane of O₂, and leaves it partly filled, with O)", "InGaN₂ ends, before relaxing and in one cell of its face, in InGaN₂, InGaN₂ at 1.0 Å, InGaN₂ at 3.0 Å", "InGaN₂'s indices are on its ordered cell's axes, and its (110) is the (10-10) face of its parent wurtzite"], "other_endings": [], "bonding": "shortest distance across 1.91 Å (Ga–O, the film's atom first); contacts within 1.17 times their covalent radii and 0.7 Å of both atoms' shortest: Ga–O 2.7 per nm² at 1.91–1.92 Å, In–O 1.3 per nm² at 2.11 Å, N–Te 2.7 per nm² at 2.31–2.35 Å, Ga–Te 1.3 per nm² at 3.02 Å", "structure": {"cell_A": [[0.0, 5.371, 0.0], [-14.042, 0.0, 0.0], [0.0, 0.0, 60.48]], "symbols": "O Te O O O O Te Te O O O O Te O O Te O O O O Te Te O O O O Te O O Te O O O O Te Te O O O O Te O O Te O O O O Te Te O O O O Te O O Te O O O O Te Te O O O O Te O O Te O O O O Te Te O O O O Te O O Te O O O O Te Te O O O O Te O O Te O O O O Te Te O O O O Te O O Te O O O O Te Te O O O O Te O N In Ga N N Ga In N N In Ga N N Ga In N N In Ga N N Ga In N N In Ga N N Ga In N N In Ga N N Ga In N N In Ga N N Ga In N N In Ga N N Ga In N N In Ga N N Ga In N N In Ga N N Ga In N N In Ga N N Ga In N N In Ga N N Ga In N N In Ga N N Ga In N N In Ga N N Ga In N N In Ga N N Ga In N N In Ga N N Ga In N N In Ga N N Ga In N", "substrate_atoms": 126, "positions_from_the_learned_potential_A": [[-7.6, 0.84, 7.65], [-9.09, 1.3, 8.54], [-8.41, 2.68, 9.77], [-8.94, 5.3, 9.92], [-6.36, 1.24, 10.74], [-6.29, 3.91, 10.78], [-7.53, 2.62, 11.45], [-5.21, 5.28, 11.6], [-8.63, 3.98, 12.27], [-8.69, 1.3, 12.3], [-6.57, 2.54, 13.11], [-6.04, 5.24, 13.29], [-7.01, 1.25, 14.47], [-5.37, 1.57, 15.31], [-7.71, 2.97, 15.41], [-9.35, 3.29, 16.24], [-8.38, 4.67, 17.42], [-8.92, 2.01, 17.6], [-6.3, 3.3, 18.41], [-6.31, 0.62, 18.44], [-7.53, 4.66, 19.07], [-5.19, 1.94, 19.27], [-8.65, 0.62, 19.9], [-8.64, 3.31, 19.94], [-6.58, 4.59, 20.74], [-6.04, 1.94, 20.92], [-7.01, 3.32, 22.1], [-5.37, 3.63, 22.94], [-7.71, 5.04, 23.03], [-9.35, 5.35, 23.87], [-8.33, 1.37, 25.04], [-8.91, 4.05, 25.2], [-6.47, 5.17, 26.13], [-6.16, 2.52, 26.2], [-7.56, 1.3, 26.75], [-5.2, 3.99, 27.0], [-8.54, 2.79, 27.53], [-8.9, 0.08, 27.49], [-6.81, 1.13, 28.47], [-6.0, 3.89, 28.8], [-7.38, 4.99, 29.68], [-6.4, 0.79, 30.82], [-2.92, 0.84, 7.65], [-4.41, 1.3, 8.54], [-3.73, 2.68, 9.77], [-4.26, 5.3, 9.92], [-1.68, 1.24, 10.74], [-1.61, 3.91, 10.78], [-2.85, 2.62, 11.45], [-0.53, 5.28, 11.6], [-3.95, 3.98, 12.27], [-4.0, 1.3, 12.3], [-1.89, 2.54, 13.11], [-1.36, 5.24, 13.29], [-2.33, 1.25, 14.47], [-0.69, 1.57, 15.31], [-3.03, 2.97, 15.41], [-4.67, 3.29, 16.24], [-3.7, 4.67, 17.42], [-4.24, 2.01, 17.6], [-1.62, 3.3, 18.41], [-1.63, 0.62, 18.44], [-2.85, 4.66, 19.07], [-0.5, 1.94, 19.27], [-3.97, 0.62, 19.9], [-3.96, 3.31, 19.94], [-1.9, 4.59, 20.74], [-1.36, 1.94, 20.92], [-2.33, 3.32, 22.1], [-0.69, 3.63, 22.94], [-3.03, 5.04, 23.03], [-4.67, 5.35, 23.87], [-3.7, 1.35, 25.17], [-4.27, 4.09, 25.29], [-1.79, 5.18, 26.19], [-1.53, 2.51, 26.21], [-2.9, 1.28, 26.88], [-0.49, 3.95, 26.93], [-3.85, 2.79, 27.67], [-4.16, 0.07, 27.73], [-1.96, 1.25, 28.55], [-1.13, 3.89, 28.77], [-1.51, 5.33, 30.0], [-0.03, 1.1, 30.35], [-12.28, 0.84, 7.65], [-13.77, 1.3, 8.54], [-13.09, 2.68, 9.77], [-13.62, 5.3, 9.92], [-11.04, 1.24, 10.74], [-10.97, 3.91, 10.78], [-12.21, 2.62, 11.45], [-9.89, 5.28, 11.6], [-13.31, 3.98, 12.27], [-13.37, 1.3, 12.3], [-11.25, 2.54, 13.11], [-10.72, 5.24, 13.29], [-11.69, 1.25, 14.47], [-10.05, 1.57, 15.31], [-12.39, 2.97, 15.41], [-14.03, 3.29, 16.24], [-13.06, 4.67, 17.42], [-13.6, 2.01, 17.6], [-10.98, 3.3, 18.41], [-10.99, 0.62, 18.44], [-12.21, 4.66, 19.07], [-9.87, 1.94, 19.27], [-13.33, 0.62, 19.9], [-13.32, 3.31, 19.94], [-11.26, 4.59, 20.74], [-10.72, 1.94, 20.92], [-11.69, 3.32, 22.1], [-10.05, 3.63, 22.94], [-12.39, 5.04, 23.03], [-14.03, 5.35, 23.87], [-13.08, 1.37, 25.06], [-13.64, 4.06, 25.24], [-11.18, 5.14, 26.03], [-10.87, 2.48, 26.06], [-12.24, 1.28, 26.73], [-9.89, 3.94, 26.84], [-13.16, 2.78, 27.53], [-13.48, 0.05, 27.6], [-11.3, 1.2, 28.36], [-10.58, 3.84, 28.67], [-11.36, 5.2, 29.79], [-9.94, 0.93, 30.33], [-7.48, 1.54, 52.72], [-7.41, 4.86, 52.7], [-10.85, 4.91, 52.52], [-10.74, 1.32, 52.83], [-9.25, 4.0, 52.05], [-9.19, 2.05, 51.99], [-5.54, 2.05, 52.04], [-5.51, 4.21, 51.91], [-9.23, 1.57, 50.01], [-9.14, 4.77, 49.97], [-5.57, 4.8, 49.96], [-5.46, 1.36, 49.96], [-10.99, 4.03, 49.17], [-10.91, 2.09, 49.09], [-7.31, 2.06, 49.12], [-7.24, 4.24, 49.07], [-10.95, 1.58, 47.18], [-10.89, 4.77, 47.16], [-7.3, 4.78, 47.16], [-7.22, 1.36, 47.09], [-5.71, 4.04, 46.3], [-5.62, 2.1, 46.24], [-9.05, 2.08, 46.23], [-8.99, 4.26, 46.21], [-5.66, 1.58, 44.32], [-5.6, 4.77, 44.3], [-9.03, 4.78, 44.29], [-8.94, 1.36, 44.22], [-7.44, 4.04, 43.44], [-7.35, 2.1, 43.37], [-10.78, 2.08, 43.37], [-10.71, 4.26, 43.35], [-7.39, 1.58, 41.46], [-7.33, 4.77, 41.44], [-10.76, 4.78, 41.43], [-10.67, 1.36, 41.36], [-9.17, 4.04, 40.58], [-9.08, 2.1, 40.51], [-5.48, 2.08, 40.51], [-5.42, 4.26, 40.49], [-9.11, 1.58, 38.6], [-9.06, 4.77, 38.57], [-5.47, 4.78, 38.57], [-5.38, 1.36, 38.5], [-10.89, 4.04, 37.72], [-10.81, 2.1, 37.65], [-7.21, 2.08, 37.64], [-7.15, 4.26, 37.62], [-10.86, 1.56, 35.74], [-10.8, 4.74, 35.67], [-7.21, 4.78, 35.7], [-7.12, 1.35, 35.68], [-5.65, 4.06, 34.83], [-5.51, 2.13, 34.89], [-8.94, 2.05, 34.82], [-8.89, 4.22, 34.74], [-5.52, 1.55, 33.07], [-5.58, 4.77, 32.71], [-8.95, 4.71, 32.77], [-8.8, 1.28, 32.84], [-7.39, 3.88, 31.82], [-7.16, 2.01, 32.09], [-10.61, 2.09, 31.97], [-10.7, 4.19, 31.91], [-0.46, 1.54, 52.72], [-0.39, 4.86, 52.7], [-3.83, 4.91, 52.52], [-3.72, 1.32, 52.83], [-2.23, 4.0, 52.05], [-2.16, 2.05, 51.99], [-12.56, 2.05, 52.04], [-12.54, 4.21, 51.91], [-2.21, 1.57, 50.01], [-2.12, 4.77, 49.97], [-12.59, 4.8, 49.96], [-12.49, 1.36, 49.96], [-3.97, 4.03, 49.17], [-3.89, 2.09, 49.09], [-0.29, 2.06, 49.12], [-0.22, 4.24, 49.07], [-3.93, 1.58, 47.18], [-3.87, 4.77, 47.16], [-0.28, 4.78, 47.16], [-0.2, 1.36, 47.09], [-12.73, 4.04, 46.3], [-12.64, 2.1, 46.24], [-2.03, 2.08, 46.23], [-1.97, 4.26, 46.21], [-12.68, 1.58, 44.32], [-12.62, 4.77, 44.3], [-2.01, 4.78, 44.29], [-1.92, 1.36, 44.22], [-0.42, 4.04, 43.44], [-0.33, 2.1, 43.37], [-3.76, 2.08, 43.37], [-3.69, 4.26, 43.35], [-0.36, 1.58, 41.46], [-0.31, 4.77, 41.44], [-3.74, 4.78, 41.43], [-3.65, 1.36, 41.36], [-2.14, 4.04, 40.58], [-2.06, 2.1, 40.51], [-12.51, 2.08, 40.51], [-12.44, 4.26, 40.49], [-2.09, 1.58, 38.6], [-2.03, 4.77, 38.57], [-12.49, 4.78, 38.57], [-12.4, 1.36, 38.5], [-3.87, 4.04, 37.72], [-3.78, 2.1, 37.65], [-0.19, 2.08, 37.64], [-0.13, 4.26, 37.62], [-3.81, 1.57, 35.77], [-3.81, 4.76, 35.68], [-0.16, 4.78, 35.73], [-0.08, 1.35, 35.64], [-12.65, 4.03, 34.82], [-12.53, 2.09, 34.78], [-1.92, 2.07, 34.81], [-1.85, 4.24, 34.85], [-12.57, 1.54, 32.87], [-12.66, 4.73, 32.77], [-1.96, 4.71, 32.95], [-1.85, 1.3, 32.76], [-0.46, 4.01, 31.87], [-0.21, 2.11, 31.97], [-3.72, 2.15, 32.11], [-3.61, 4.21, 32.11]], "relaxed_positions_A": [[-7.6, 0.84, 7.65], [-9.09, 1.3, 8.54], [-8.41, 2.68, 9.77], [-8.94, 5.3, 9.92], [-6.36, 1.24, 10.74], [-6.29, 3.91, 10.78], [-7.53, 2.62, 11.45], [-5.21, 5.28, 11.6], [-8.63, 3.98, 12.27], [-8.69, 1.3, 12.3], [-6.57, 2.54, 13.11], [-6.04, 5.24, 13.29], [-7.01, 1.25, 14.47], [-5.37, 1.57, 15.31], [-7.71, 2.97, 15.41], [-9.35, 3.29, 16.24], [-8.38, 4.67, 17.42], [-8.92, 2.01, 17.6], [-6.3, 3.3, 18.41], [-6.31, 0.62, 18.44], [-7.53, 4.66, 19.07], [-5.19, 1.94, 19.27], [-8.65, 0.62, 19.9], [-8.64, 3.31, 19.94], [-6.58, 4.59, 20.74], [-6.04, 1.94, 20.92], [-7.01, 3.32, 22.1], [-5.37, 3.63, 22.94], [-7.71, 5.04, 23.03], [-9.35, 5.35, 23.87], [-8.34, 1.36, 25.03], [-8.92, 4.04, 25.18], [-6.42, 5.22, 26.09], [-6.24, 2.58, 26.15], [-7.56, 1.31, 26.73], [-5.21, 3.98, 26.97], [-8.6, 2.75, 27.5], [-8.87, 0.05, 27.46], [-6.79, 1.15, 28.42], [-6.01, 3.91, 28.76], [-7.37, 4.99, 29.68], [-6.38, 0.81, 30.75], [-2.92, 0.84, 7.65], [-4.41, 1.3, 8.54], [-3.73, 2.68, 9.77], [-4.26, 5.3, 9.92], [-1.68, 1.24, 10.74], [-1.61, 3.91, 10.78], [-2.85, 2.62, 11.45], [-0.53, 5.28, 11.6], [-3.95, 3.98, 12.27], [-4.0, 1.3, 12.3], [-1.89, 2.54, 13.11], [-1.36, 5.24, 13.29], [-2.33, 1.25, 14.47], [-0.69, 1.57, 15.31], [-3.03, 2.97, 15.41], [-4.67, 3.29, 16.24], [-3.7, 4.67, 17.42], [-4.24, 2.01, 17.6], [-1.62, 3.3, 18.41], [-1.63, 0.62, 18.44], [-2.85, 4.66, 19.07], [-0.5, 1.94, 19.27], [-3.97, 0.62, 19.9], [-3.96, 3.31, 19.94], [-1.9, 4.59, 20.74], [-1.36, 1.94, 20.92], [-2.33, 3.32, 22.1], [-0.69, 3.63, 22.94], [-3.03, 5.04, 23.03], [-4.67, 5.35, 23.87], [-3.71, 1.33, 25.15], [-4.28, 4.08, 25.27], [-1.73, 5.24, 26.14], [-1.62, 2.58, 26.17], [-2.89, 1.29, 26.85], [-0.51, 3.95, 26.9], [-3.93, 2.73, 27.63], [-4.11, 0.02, 27.68], [-1.95, 1.27, 28.49], [-1.18, 3.94, 28.7], [-1.51, 5.35, 29.98], [-0.05, 1.14, 30.28], [-12.28, 0.84, 7.65], [-13.77, 1.3, 8.54], [-13.09, 2.68, 9.77], [-13.62, 5.3, 9.92], [-11.04, 1.24, 10.74], [-10.97, 3.91, 10.78], [-12.21, 2.62, 11.45], [-9.89, 5.28, 11.6], [-13.31, 3.98, 12.27], [-13.37, 1.3, 12.3], [-11.25, 2.54, 13.11], [-10.72, 5.24, 13.29], [-11.69, 1.25, 14.47], [-10.05, 1.57, 15.31], [-12.39, 2.97, 15.41], [-14.03, 3.29, 16.24], [-13.06, 4.67, 17.42], [-13.6, 2.01, 17.6], [-10.98, 3.3, 18.41], [-10.99, 0.62, 18.44], [-12.21, 4.66, 19.07], [-9.87, 1.94, 19.27], [-13.33, 0.62, 19.9], [-13.32, 3.31, 19.94], [-11.26, 4.59, 20.74], [-10.72, 1.94, 20.92], [-11.69, 3.32, 22.1], [-10.05, 3.63, 22.94], [-12.39, 5.04, 23.03], [-14.03, 5.35, 23.87], [-13.09, 1.35, 25.05], [-13.65, 4.05, 25.21], [-11.13, 5.19, 25.99], [-10.94, 2.54, 26.03], [-12.24, 1.28, 26.71], [-9.9, 3.94, 26.81], [-13.25, 2.72, 27.5], [-13.43, -0.0, 27.56], [-11.3, 1.22, 28.32], [-10.61, 3.87, 28.61], [-11.33, 5.22, 29.78], [-9.93, 0.98, 30.27], [-7.46, 1.56, 52.66], [-7.39, 4.87, 52.64], [-10.83, 4.92, 52.46], [-10.72, 1.33, 52.77], [-9.23, 4.01, 52.0], [-9.17, 2.06, 51.93], [-5.52, 2.06, 51.98], [-5.49, 4.22, 51.85], [-9.21, 1.58, 49.95], [-9.12, 4.78, 49.91], [-5.55, 4.81, 49.9], [-5.44, 1.37, 49.9], [-10.97, 4.05, 49.11], [-10.89, 2.1, 49.04], [-7.29, 2.07, 49.06], [-7.22, 4.25, 49.01], [-10.93, 1.59, 47.12], [-10.87, 4.79, 47.1], [-7.28, 4.79, 47.1], [-7.2, 1.37, 47.03], [-5.69, 4.06, 46.25], [-5.6, 2.12, 46.18], [-9.03, 2.09, 46.17], [-8.97, 4.27, 46.15], [-5.64, 1.59, 44.26], [-5.58, 4.79, 44.24], [-9.01, 4.79, 44.24], [-8.92, 1.37, 44.17], [-7.42, 4.06, 43.38], [-7.33, 2.12, 43.32], [-10.76, 2.09, 43.31], [-10.69, 4.27, 43.29], [-7.37, 1.59, 41.4], [-7.31, 4.79, 41.38], [-10.74, 4.79, 41.37], [-10.65, 1.37, 41.3], [-9.14, 4.06, 40.52], [-9.06, 2.12, 40.45], [-5.46, 2.09, 40.45], [-5.4, 4.27, 40.43], [-9.09, 1.59, 38.54], [-9.04, 4.79, 38.52], [-5.45, 4.79, 38.51], [-5.36, 1.37, 38.44], [-10.87, 4.06, 37.66], [-10.78, 2.12, 37.59], [-7.19, 2.09, 37.59], [-7.13, 4.27, 37.57], [-10.84, 1.57, 35.67], [-10.78, 4.76, 35.62], [-7.19, 4.79, 35.64], [-7.1, 1.36, 35.61], [-5.63, 4.07, 34.78], [-5.49, 2.14, 34.84], [-8.92, 2.07, 34.76], [-8.87, 4.24, 34.65], [-5.5, 1.56, 33.02], [-5.55, 4.78, 32.68], [-8.92, 4.74, 32.7], [-8.77, 1.31, 32.77], [-7.35, 3.92, 31.72], [-7.13, 2.03, 32.03], [-10.58, 2.12, 31.92], [-10.67, 4.23, 31.8], [-0.44, 1.56, 52.66], [-0.37, 4.87, 52.64], [-3.81, 4.92, 52.46], [-3.7, 1.33, 52.77], [-2.21, 4.01, 52.0], [-2.14, 2.06, 51.93], [-12.54, 2.06, 51.98], [-12.51, 4.22, 51.85], [-2.19, 1.58, 49.95], [-2.1, 4.78, 49.91], [-12.57, 4.81, 49.9], [-12.47, 1.37, 49.9], [-3.95, 4.05, 49.11], [-3.87, 2.1, 49.04], [-0.27, 2.07, 49.06], [-0.2, 4.25, 49.01], [-3.91, 1.59, 47.12], [-3.85, 4.79, 47.1], [-0.26, 4.79, 47.1], [-0.18, 1.37, 47.03], [-12.71, 4.06, 46.25], [-12.62, 2.12, 46.18], [-2.01, 2.09, 46.17], [-1.95, 4.27, 46.15], [-12.66, 1.59, 44.26], [-12.6, 4.79, 44.24], [-1.99, 4.79, 44.24], [-1.9, 1.37, 44.17], [-0.4, 4.06, 43.38], [-0.31, 2.12, 43.32], [-3.74, 2.09, 43.31], [-3.67, 4.27, 43.29], [-0.34, 1.59, 41.4], [-0.29, 4.79, 41.38], [-3.72, 4.79, 41.37], [-3.63, 1.37, 41.3], [-2.12, 4.06, 40.52], [-2.04, 2.12, 40.45], [-12.49, 2.09, 40.45], [-12.42, 4.27, 40.43], [-2.07, 1.59, 38.54], [-2.01, 4.79, 38.52], [-12.47, 4.79, 38.51], [-12.38, 1.37, 38.44], [-3.85, 4.06, 37.66], [-3.76, 2.12, 37.59], [-0.17, 2.09, 37.59], [-0.11, 4.27, 37.57], [-3.79, 1.58, 35.71], [-3.79, 4.77, 35.63], [-0.14, 4.79, 35.67], [-0.05, 1.36, 35.57], [-12.63, 4.05, 34.74], [-12.51, 2.11, 34.71], [-1.9, 2.08, 34.76], [-1.82, 4.25, 34.8], [-12.55, 1.58, 32.8], [-12.65, 4.76, 32.71], [-1.94, 4.73, 32.9], [-1.82, 1.32, 32.7], [-0.45, 4.05, 31.78], [-0.2, 2.13, 31.9], [-3.7, 2.16, 32.07], [-3.59, 4.22, 32.09]], "largest_force_eV_per_A": 0.024}, "notes_on_the_results": {"warnings": ["Te₂O₅'s bare levels, and so the dipole, are those of its partly filled plane, and may be far from a real surface's. So may the line-up, where the crystals hardly bond."]}, "run_times": ["structure search with the learned potential PET-MAD and D3 (254 atoms): 914 s on 16 vCPUs (AMD EPYC).", "r²SCAN+rVV10 potentials and edges of a bulk crystal in our DFT code, 2 runs (8 to 14 atoms): 4 to 13 s each on 16 vCPUs (AMD EPYC).", "HSE06 band edges of a bulk crystal in our DFT code, 2 runs (8 to 14 atoms): 17 to 22 s each on 16 vCPUs (AMD EPYC).", "r²SCAN+rVV10 relaxation of a slab in our DFT code, 4 runs (126 to 254 atoms): 259 to 3,605 s each on 16 vCPUs (Intel Xeon).", "r²SCAN+rVV10 single point of a slab in our DFT code, 3 runs (126 to 254 atoms): 139 to 814 s each on 16 vCPUs (Intel Xeon)."]}